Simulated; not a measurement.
{"material": "P-3m1 Zr₅Te₆(11-20) on I-42d SiO₂(110)", "family": "metals on semiconductors and insulators", "design": {"substrate": "SiO2 I-42d", "film": "Zr5Te6", "fit": 1}, "method": "One abrupt interface between two stoichiometric slabs in vacuum, at 0 K, with the film strained to the substrate. Indices are on the axes of each space group's standard setting. Each crystal was relaxed beforehand in r²SCAN+rVV10 in VASP. The learned potential PET-MAD ranked its faces and endings, and with D3 chose the arrangement, and but for magnetic metals and some other magnets set the film's thinning and inner displacements and each slab's far face, which DFT holds as they are. r²SCAN+rVV10 in our DFT code (PAW, 480 eV, dipole correction) relaxed up to 6 Å on each side of the interface, and the same atoms of each slab alone, for up to three pairs of endings. The values are those of the pair with the highest work of separation less the cost of its two cuts, which is the potential's less what the bare slabs gain in DFT. That pair's bare substrate is then looked up in a table, made once beforehand, of the slabs that this library's calculations relaxed for the same cut of that face. The lowest in the same cell and on the same k-mesh is taken, unless one on another mesh, or in a smaller cell that tiles this one, is clearly lower. Any with more paired anions is passed over. The table's slab is run as it stands, in this cell and on this k-mesh, and here it's 0.98 J/m² lower than the search's own. So the work of separation, the substrate's bare levels and the dipole are that slab's. The bare film is the search's own, and may not be its lowest. The field that carries the joined cell's band edges to the interface is still fitted with the search's own slab. Band edges are those of the unstrained bulk crystals in HSE06, plus any spin–orbit shift, lined up by the atoms' potentials in each slab's middle, and followed to the interface along any field there.", "check_against_measurements": {"summary": "The barriers were compared with published measurements on 249 pairs, whatever face was measured and with a pair's two barriers related by its measured gap, and were 0.45 eV off for electrons and 0.53 for holes (root mean square), with the largest misses on wide gaps. Their differences between two substrates under one metal beat predicting none, though for electrons only narrowly without the gaps of over 5 eV, but those between two metals on one substrate didn't: they were 0.44 eV off against 0.38, though 70% of those measured at 0.2 eV or more had the right sign. The works were compared with those of 62 pairs, mostly from liquid drops on ceramics or glass and then raised by 28% (the median by which the solid metals' calculated surface energies exceed their liquids' measured surface tensions), and were 0.76 J/m² too high on average, most of all on nitrides, SiC and diamond, and their differences were worse than predicting none (1.04 against 0.54 J/m²). The dipole is unchecked. Where two metals' barriers were calculated to differ by 0.65 eV or more, the measured difference was typically a third of that, so a ranking of metals is the calculation's, and may not hold in real contacts. The 25 electron barriers that were calculated at 0.6 eV or less, with 1.5 eV or more for holes, were 0.5 eV too low on average. About a fifth of the library was added after this comparison: most of its magnets, ordered alloys and semimetals, every crystal of over 24 atoms, and those with Pr, Nd or a noble gas. Eleven electron barriers with those metals, seven of them Cr's, were then 0.77 eV off, or 0.43 without Cr on BN, which was 2.2 eV too low. Three more were stopped unfinished.", "properties": {"electron barrier": {"bar": "missed, with an error in a change of substrate of 0.63 eV, against a bar of 0.40 and 1.31 for predicting no change", "least_change_taken_as_resolved": "0.65 eV"}, "hole barrier": {"bar": "missed, with an error in a change of substrate of 0.80 eV, against a bar of 0.40 and 1.71 for predicting no change", "least_change_taken_as_resolved": "0.8 eV"}}, "failed": {"a barrier's change between two metals on one substrate": "an error of 0.44 eV, against a bar of 0.40 and 0.38 for predicting no change", "work of separation": "an error in a change of 1.04 J/m², against a bar of 0.45 and 0.54 for predicting no change"}}, "known_limit": "Against measurements of liquid metals on crystals with a gap, this method's works of separation did worse than predicting no change. They are those of ideal, clean faces, and can be many times the measured ones, above all on diamond, SiC and nitrides. Our DFT code often warns that a k-mesh, which is shifted off Γ, lacks the crystal's symmetry. For 107 bulk crystals with that warning, the HSE06 gaps were within 0.1 eV of VASP's. Its effect on the slabs is untested.", "warnings": ["Only those faces of Zr₅Te₆ that have small cells were tried, so it may have one of lower energy.", "Nothing tests how far the two crystals would react in time, or whether this interface could be grown. Other faces, endings or oxygen contents can give very different values."], "caution": "Some of these results are doubtful; see the notes after them.", "substrate": {"formula": "SiO2", "space_group": "I-42d", "lattice_lengths_A": [4.886, 4.886, 7.298], "face": "(110)", "cells_in_the_ending": 1, "outer_planes_before_relaxing": "O, Si at 0.5 Å, O at 1.0 Å, O at 1.7 Å", "on_the_relaxed_bare_face": "each element's outermost atom lies at a depth of 0.0 Å for O and 1.2 Å for Si", "hse06_gap_eV": 7.83, "r2scan_rvv10_gap_without_spin_orbit_coupling_eV": 6.53, "spin_orbit_coupling_included": false, "bare_ionisation_energy_eV": 9.66, "bare_electron_affinity_eV": 1.83}, "film": {"formula": "Zr5Te6", "space_group": "P-3m1", "lattice_lengths_A": [11.77, 11.77, 7.124], "face": "(11-20)", "cells_in_the_ending": 1, "outer_planes_before_relaxing": "Zr₃Te₄, Zr₂Te₂ at 0.4 Å, Zr at 0.8 Å, Zr₃ at 2.1 Å", "on_the_relaxed_bare_face": "each element's outermost atom lies at a depth of 0.0 Å for Te and 0.6 Å for Zr", "note": "The lattice lengths are the unstrained crystal's, and the bare levels the strained film's.", "bare_work_function_eV": 3.74}, "fit": "1 cell of Zr₅Te₆(11-20) on 6 of SiO₂(110), with [0001] along [001], in 151.3 Å² and 264 atoms; the film is strained by +2.4% and +1.7% in the plane and −1.9% along its normal", "values": {"electron_barrier_eV": 2.85, "hole_barrier_eV": 4.98, "work_of_separation_J_per_m2": 0.83, "shortest_distance_across_A": 1.93, "interface_dipole_eV": -0.94}, "standard_errors": {}, "definitions": {"electron_barrier_eV": "The substrate's conduction edge less the Fermi level.", "hole_barrier_eV": "The Fermi level less the substrate's valence edge.", "work_of_separation_J_per_m2": "The energy to part the interface into two relaxed slabs, with the film still strained.", "shortest_distance_across_A": "The shortest distance between an atom of the substrate and one of the film.", "interface_dipole_eV": "How far joining raises the film's levels against the substrate's, from where a common vacuum level puts them."}, "search": ["the learned potential PET-MAD, with D3's dispersion, relaxed 32 placings of 2 pairs of endings, and has a work of separation of 1.74 J/m² for this one, against its own bare slabs", "SiO₂ ends, before relaxing and in one cell of its face, in O, Si at 0.5 Å, O at 1.0 Å, O at 1.7 Å", "Zr₅Te₆ ends, before relaxing and in one cell of its face, in Zr₃Te₄, Zr₂Te₂ at 0.4 Å, Zr at 0.8 Å, Zr₃ at 2.1 Å"], "other_endings": ["with Zr₅Te₆ ending in Zr₃Te₆, Zr₃Te₄ at 1.8 Å, Zr₂Te₂ at 2.0 Å, Zr at 2.4 Å, the search's own cells rank 0.86 J/m² behind in the same DFT, and that pair was taken no further"], "bonding": "shortest distance across 1.93 Å (Zr–O, the film's atom first); contacts within 1.17 times their covalent radii and 0.7 Å of both atoms' shortest: Zr–O 5.9 per nm² at 1.93–2.45 Å, Zr–Si 1.3 per nm² at 2.62–2.88 Å, Te–Si 2.0 per nm² at 2.63–2.64 Å", "structure": {"cell_A": [[-5.3, 5.017, 0.0], [-14.251, -15.052, 0.0], [0.0, 0.0, 43.2]], "symbols": "O Si O O Si O O Si O O Si O O Si O O Si O O Si O O Si O O Si O O Si O O Si O O Si O O Si O O Si O O Si O O Si O O Si O O Si O O Si O O Si O O Si O O Si O O Si O O Si O O Si O O Si O O Si O O Si O O Si O O Si O O Si O O Si O O Si O O Si O O Si O O Si O O Si O O Si O O Si O O Si O O Si O O Si O O Si O O Si O O Si O O Si O O Si O O Si O O Si O O Si O O Si O O Si O O Si O O Si O O Si O O Si O O Si O O Si O O Si O O Si O O Si O O Si O O Si O O Si O O Si O O Si O Zr Zr Zr Te Te Te Te Te Te Zr Zr Zr Te Te Te Te Te Te Zr Zr Zr Zr Zr Zr Te Te Te Te Te Te Zr Zr Zr Zr Zr Zr Te Te Te Te Te Te Zr Zr Zr Te Te Te Te Te Te Zr Zr Zr Zr Zr Zr Te Te Te Te Te Te Zr Zr Zr", "substrate_atoms": 198, "positions_from_the_learned_potential_A": [[-13.8, -7.96, 6.59], [-12.62, -7.56, 7.45], [-12.03, -6.09, 7.72], [-11.79, -8.55, 8.41], [-12.0, -10.06, 8.94], [-13.78, -5.29, 9.47], [-11.26, -5.3, 10.16], [-14.51, -10.04, 10.69], [-14.34, -8.51, 11.18], [-14.48, -6.0, 11.93], [-14.66, -7.53, 12.42], [-11.15, -7.8, 12.91], [-13.66, -7.8, 13.66], [-12.15, -7.53, 14.15], [-11.96, -6.0, 14.64], [-11.83, -8.51, 15.38], [-12.01, -10.03, 15.87], [-13.8, -5.29, 16.36], [-11.29, -5.29, 17.11], [-14.53, -10.03, 17.6], [-14.34, -8.51, 18.09], [-14.48, -6.0, 18.84], [-14.66, -7.53, 19.33], [-11.18, -7.79, 19.68], [-13.67, -7.91, 20.54], [-12.17, -7.51, 20.91], [-12.17, -5.96, 21.3], [-11.63, -8.41, 22.13], [-11.92, -9.88, 22.69], [-13.54, -5.67, 23.55], [-10.9, -5.75, 23.52], [-14.36, -10.72, 24.27], [-14.13, -9.99, 25.82], [-8.77, -7.96, 6.59], [-7.59, -7.56, 7.45], [-7.01, -6.09, 7.72], [-12.07, -3.53, 8.41], [-12.27, -5.05, 8.94], [-8.75, -5.29, 9.47], [-6.24, -5.3, 10.16], [-14.79, -5.02, 10.69], [-9.31, -8.51, 11.18], [-9.45, -6.0, 11.93], [-9.64, -7.53, 12.42], [-11.43, -2.78, 12.91], [-8.64, -7.8, 13.66], [-7.13, -7.53, 14.15], [-6.94, -6.0, 14.64], [-12.1, -3.49, 15.38], [-12.29, -5.02, 15.87], [-8.78, -5.29, 16.36], [-6.26, -5.29, 17.11], [-9.5, -10.03, 17.6], [-9.31, -8.51, 18.09], [-9.45, -6.0, 18.84], [-9.64, -7.53, 19.33], [-11.4, -2.76, 19.95], [-8.64, -7.72, 20.6], [-12.43, -2.56, 21.18], [-6.84, -6.13, 21.89], [-12.23, -3.64, 22.39], [-12.18, -5.21, 22.72], [-8.4, -5.07, 23.73], [-5.83, -4.73, 24.01], [-14.68, -5.12, 24.54], [-8.86, -8.78, 25.22], [-9.05, -2.94, 6.59], [-7.87, -2.54, 7.45], [-7.28, -1.07, 7.72], [-7.04, -3.53, 8.41], [-7.25, -5.05, 8.94], [-9.02, -0.28, 9.47], [-6.51, -0.28, 10.16], [-9.76, -5.02, 10.69], [-9.59, -3.49, 11.18], [-9.72, -0.98, 11.93], [-9.91, -2.51, 12.42], [-6.4, -2.78, 12.91], [-8.91, -2.78, 13.66], [-7.4, -2.51, 14.15], [-7.21, -0.98, 14.64], [-7.08, -3.49, 15.38], [-7.26, -5.02, 15.87], [-9.05, -0.27, 16.36], [-6.54, -0.27, 17.11], [-9.78, -5.02, 17.6], [-9.59, -3.49, 18.09], [-9.72, -0.98, 18.84], [-9.91, -2.51, 19.33], [-6.41, -2.79, 19.74], [-8.9, -2.76, 20.56], [-7.38, -2.53, 20.99], [-7.11, -1.03, 21.55], [-7.01, -3.52, 22.18], [-7.04, -4.92, 22.93], [-8.83, -0.76, 23.54], [-6.4, -0.41, 24.12], [-9.73, -5.4, 24.61], [-10.33, -3.94, 25.17], [-4.02, -2.94, 6.59], [-2.84, -2.54, 7.45], [-2.26, -1.07, 7.72], [-7.32, 1.49, 8.41], [-7.52, -0.03, 8.94], [-4.0, -0.28, 9.47], [-1.49, -0.28, 10.16], [-10.04, -0.0, 10.69], [-4.56, -3.49, 11.18], [-4.7, -0.98, 11.93], [-4.89, -2.51, 12.42], [-6.67, 2.24, 12.91], [-3.89, -2.78, 13.66], [-2.38, -2.51, 14.15], [-2.19, -0.98, 14.64], [-7.35, 1.53, 15.38], [-7.54, 0.0, 15.87], [-4.03, -0.27, 16.36], [-1.51, -0.27, 17.11], [-10.05, 0.0, 17.6], [-4.56, -3.49, 18.09], [-4.7, -0.98, 18.84], [-4.89, -2.51, 19.33], [-6.64, 2.18, 19.93], [-3.89, -2.75, 20.59], [-7.67, 2.41, 21.15], [-2.07, -1.13, 21.74], [-7.51, 1.36, 22.4], [-7.44, -0.19, 22.87], [-3.92, -0.09, 23.28], [-1.38, 0.05, 24.04], [-9.76, -0.14, 24.71], [-8.82, 1.01, 25.44], [-4.3, 2.08, 6.59], [-3.12, 2.48, 7.45], [-16.78, -11.11, 7.72], [-2.29, 1.49, 8.41], [-2.5, -0.03, 8.94], [-18.53, -10.31, 9.47], [-16.01, -10.32, 10.16], [-5.01, -0.0, 10.69], [-4.84, 1.53, 11.18], [-4.97, 4.03, 11.93], [-5.16, 2.51, 12.42], [-15.9, -12.81, 12.91], [-4.16, 2.24, 13.66], [-2.65, 2.51, 14.15], [-16.71, -11.02, 14.64], [-2.32, 1.53, 15.38], [-2.51, 0.0, 15.87], [-18.55, -10.31, 16.36], [-16.04, -10.31, 17.11], [-5.03, 0.0, 17.6], [-4.84, 1.53, 18.09], [-4.97, 4.03, 18.84], [-5.16, 2.51, 19.33], [-15.93, -12.75, 19.74], [-4.16, 2.26, 20.57], [-16.89, -12.51, 21.0], [-16.71, -11.02, 21.59], [-2.19, 1.51, 22.15], [-2.4, 0.06, 22.77], [-18.44, -10.62, 23.54], [-15.92, -10.2, 24.03], [-4.71, -0.48, 24.65], [-5.02, 0.93, 25.51], [-13.52, -12.97, 6.59], [-12.34, -12.58, 7.45], [-11.76, -11.11, 7.72], [-16.82, -8.55, 8.41], [-17.02, -10.06, 8.94], [-13.5, -10.31, 9.47], [-10.99, -10.32, 10.16], [-19.54, -10.04, 10.69], [-14.06, -13.52, 11.18], [-14.2, -11.02, 11.93], [-14.39, -12.54, 12.42], [-16.18, -7.8, 12.91], [-13.39, -12.81, 13.66], [-11.88, -12.54, 14.15], [-11.69, -11.02, 14.64], [-16.85, -8.51, 15.38], [-17.04, -10.03, 15.87], [-13.53, -10.31, 16.36], [-11.01, -10.31, 17.11], [-14.25, -15.05, 17.6], [-14.06, -13.53, 18.09], [-14.2, -11.02, 18.84], [-14.39, -12.54, 19.33], [-16.16, -7.81, 19.9], [-13.42, -12.8, 20.59], [-11.91, -12.57, 21.1], [-11.68, -11.05, 21.62], [-17.05, -8.55, 22.38], [-17.03, -10.09, 22.86], [-13.44, -9.88, 23.23], [-10.84, -10.07, 23.9], [-19.47, -10.11, 24.67], [-13.5, -13.87, 25.41], [-10.88, -9.46, 35.94], [-8.92, -1.9, 35.89], [-3.88, 3.06, 35.89], [-13.37, -3.95, 36.61], [-13.68, -9.95, 36.61], [-9.18, -4.69, 36.54], [-17.88, -9.2, 36.55], [-8.62, 0.95, 36.53], [-4.18, 0.21, 36.53], [-6.4, 0.58, 34.78], [-12.95, -11.8, 34.63], [-8.81, -7.12, 34.64], [-15.36, -6.77, 34.57], [-11.7, -7.13, 34.57], [-5.94, -6.23, 34.51], [-15.82, -12.68, 34.51], [-6.24, 3.57, 34.53], [-6.57, -2.41, 34.53], [-16.06, -9.75, 34.37], [-11.0, -4.15, 34.38], [-3.76, -1.93, 34.25], [-10.88, -9.46, 32.93], [-3.82, 3.22, 32.76], [-8.98, -2.06, 32.77], [-13.77, -9.9, 32.52], [-13.29, -4.0, 32.51], [-8.89, -4.97, 32.51], [-18.17, -8.93, 32.5], [-4.46, 0.27, 32.51], [-8.35, 0.89, 32.51], [-1.61, 0.32, 32.29], [-5.89, -4.18, 32.29], [-13.53, -6.94, 32.19], [-3.76, -1.93, 30.6], [-15.9, -9.41, 30.53], [-11.01, -4.34, 30.63], [-6.07, 3.22, 30.6], [-6.76, -2.05, 30.65], [-16.01, -12.37, 30.68], [-11.05, -1.47, 30.64], [-15.89, -6.44, 30.64], [-11.23, -7.37, 30.59], [-13.71, -7.26, 28.9], [-5.92, -4.12, 28.83], [-1.58, 0.41, 28.89], [-8.35, 0.84, 28.78], [-4.43, 0.17, 28.6], [-18.15, -8.92, 28.7], [-8.78, -5.16, 28.78], [-13.24, -4.18, 28.68], [-13.61, -10.2, 28.9], [-9.0, -2.25, 28.79], [-3.8, 3.27, 28.8], [-10.84, -9.34, 28.5], [-3.95, -2.18, 26.86], [-10.85, -4.42, 26.98], [-15.71, -9.63, 27.13], [-6.89, -2.38, 26.65], [-6.11, 3.53, 26.71], [-16.32, -12.5, 26.66], [-10.93, -1.33, 26.72], [-11.84, -7.33, 26.63], [-15.62, -6.6, 26.53], [-9.02, -7.36, 26.61], [-13.5, -12.07, 26.32], [-6.81, 0.58, 26.21]], "relaxed_positions_A": [[-13.8, -7.96, 6.59], [-12.62, -7.56, 7.45], [-12.03, -6.09, 7.72], [-11.79, -8.55, 8.41], [-12.0, -10.06, 8.94], [-13.78, -5.29, 9.47], [-11.26, -5.3, 10.16], [-14.51, -10.04, 10.69], [-14.34, -8.51, 11.18], [-14.48, -6.0, 11.93], [-14.66, -7.53, 12.42], [-11.15, -7.8, 12.91], [-13.66, -7.8, 13.66], [-12.15, -7.53, 14.15], [-11.96, -6.0, 14.64], [-11.83, -8.51, 15.38], [-12.01, -10.03, 15.87], [-13.8, -5.29, 16.36], [-11.29, -5.29, 17.11], [-14.53, -10.03, 17.6], [-14.34, -8.51, 18.09], [-14.48, -6.0, 18.84], [-14.66, -7.53, 19.33], [-11.18, -7.8, 19.66], [-13.67, -7.89, 20.54], [-12.15, -7.52, 20.91], [-12.11, -5.96, 21.29], [-11.62, -8.43, 22.11], [-11.88, -9.89, 22.7], [-13.54, -5.71, 23.5], [-10.91, -5.74, 23.57], [-14.33, -10.7, 24.3], [-14.11, -10.02, 25.82], [-8.77, -7.96, 6.59], [-7.59, -7.56, 7.45], [-7.01, -6.09, 7.72], [-12.07, -3.53, 8.41], [-12.27, -5.05, 8.94], [-8.75, -5.29, 9.47], [-6.24, -5.3, 10.16], [-14.79, -5.02, 10.69], [-9.31, -8.51, 11.18], [-9.45, -6.0, 11.93], [-9.64, -7.53, 12.42], [-11.43, -2.78, 12.91], [-8.64, -7.8, 13.66], [-7.13, -7.53, 14.15], [-6.94, -6.0, 14.64], [-12.1, -3.49, 15.38], [-12.29, -5.02, 15.87], [-8.78, -5.29, 16.36], [-6.26, -5.29, 17.11], [-9.5, -10.03, 17.6], [-9.31, -8.51, 18.09], [-9.45, -6.0, 18.84], [-9.64, -7.53, 19.33], [-11.4, -2.78, 19.92], [-8.63, -7.72, 20.59], [-12.41, -2.57, 21.18], [-6.78, -6.14, 21.84], [-12.22, -3.65, 22.38], [-12.16, -5.23, 22.73], [-8.43, -5.05, 23.56], [-5.84, -4.73, 23.98], [-14.65, -5.21, 24.56], [-8.79, -8.89, 25.26], [-9.05, -2.94, 6.59], [-7.87, -2.54, 7.45], [-7.28, -1.07, 7.72], [-7.04, -3.53, 8.41], [-7.25, -5.05, 8.94], [-9.02, -0.28, 9.47], [-6.51, -0.28, 10.16], [-9.76, -5.02, 10.69], [-9.59, -3.49, 11.18], [-9.72, -0.98, 11.93], [-9.91, -2.51, 12.42], [-6.4, -2.78, 12.91], [-8.91, -2.78, 13.66], [-7.4, -2.51, 14.15], [-7.21, -0.98, 14.64], [-7.08, -3.49, 15.38], [-7.26, -5.02, 15.87], [-9.05, -0.27, 16.36], [-6.54, -0.27, 17.11], [-9.78, -5.02, 17.6], [-9.59, -3.49, 18.09], [-9.72, -0.98, 18.84], [-9.91, -2.51, 19.33], [-6.43, -2.75, 19.69], [-8.9, -2.76, 20.55], [-7.37, -2.52, 20.97], [-7.13, -1.02, 21.53], [-6.93, -3.52, 22.11], [-7.01, -4.92, 22.87], [-8.84, -0.73, 23.53], [-6.38, -0.45, 24.09], [-9.63, -5.49, 24.59], [-10.15, -4.08, 25.33], [-4.02, -2.94, 6.59], [-2.84, -2.54, 7.45], [-2.26, -1.07, 7.72], [-7.32, 1.49, 8.41], [-7.52, -0.03, 8.94], [-4.0, -0.28, 9.47], [-1.49, -0.28, 10.16], [-10.04, -0.0, 10.69], [-4.56, -3.49, 11.18], [-4.7, -0.98, 11.93], [-4.89, -2.51, 12.42], [-6.67, 2.24, 12.91], [-3.89, -2.78, 13.66], [-2.38, -2.51, 14.15], [-2.19, -0.98, 14.64], [-7.35, 1.53, 15.38], [-7.54, 0.0, 15.87], [-4.03, -0.27, 16.36], [-1.51, -0.27, 17.11], [-10.05, 0.0, 17.6], [-4.56, -3.49, 18.09], [-4.7, -0.98, 18.84], [-4.89, -2.51, 19.33], [-6.65, 2.18, 19.91], [-3.89, -2.76, 20.58], [-7.67, 2.4, 21.15], [-2.07, -1.13, 21.72], [-7.5, 1.36, 22.39], [-7.44, -0.2, 22.87], [-3.92, -0.11, 23.27], [-1.36, 0.04, 24.01], [-9.78, -0.11, 24.71], [-8.83, 1.0, 25.47], [-4.3, 2.08, 6.59], [-3.12, 2.48, 7.45], [-16.78, -11.11, 7.72], [-2.29, 1.49, 8.41], [-2.5, -0.03, 8.94], [-18.53, -10.31, 9.47], [-16.01, -10.32, 10.16], [-5.01, -0.0, 10.69], [-4.84, 1.53, 11.18], [-4.97, 4.03, 11.93], [-5.16, 2.51, 12.42], [-15.9, -12.81, 12.91], [-4.16, 2.24, 13.66], [-2.65, 2.51, 14.15], [-16.71, -11.02, 14.64], [-2.32, 1.53, 15.38], [-2.51, 0.0, 15.87], [-18.55, -10.31, 16.36], [-16.04, -10.31, 17.11], [-5.03, 0.0, 17.6], [-4.84, 1.53, 18.09], [-4.97, 4.03, 18.84], [-5.16, 2.51, 19.33], [-15.93, -12.75, 19.73], [-4.16, 2.25, 20.56], [-16.89, -12.52, 21.0], [-16.72, -11.02, 21.57], [-2.2, 1.5, 22.14], [-2.4, 0.05, 22.77], [-18.42, -10.61, 23.55], [-15.88, -10.22, 23.98], [-4.72, -0.48, 24.66], [-5.04, 0.92, 25.5], [-13.52, -12.97, 6.59], [-12.34, -12.58, 7.45], [-11.76, -11.11, 7.72], [-16.82, -8.55, 8.41], [-17.02, -10.06, 8.94], [-13.5, -10.31, 9.47], [-10.99, -10.32, 10.16], [-19.54, -10.04, 10.69], [-14.06, -13.52, 11.18], [-14.2, -11.02, 11.93], [-14.39, -12.54, 12.42], [-16.18, -7.8, 12.91], [-13.39, -12.81, 13.66], [-11.88, -12.54, 14.15], [-11.69, -11.02, 14.64], [-16.85, -8.51, 15.38], [-17.04, -10.03, 15.87], [-13.53, -10.31, 16.36], [-11.01, -10.31, 17.11], [-14.25, -15.05, 17.6], [-14.06, -13.53, 18.09], [-14.2, -11.02, 18.84], [-14.39, -12.54, 19.33], [-16.16, -7.81, 19.88], [-13.41, -12.8, 20.58], [-11.9, -12.57, 21.1], [-11.66, -11.05, 21.6], [-17.04, -8.56, 22.36], [-17.02, -10.1, 22.86], [-13.4, -9.9, 23.23], [-10.79, -10.08, 23.88], [-19.46, -10.11, 24.69], [-13.5, -13.89, 25.44], [-10.92, -9.47, 35.95], [-8.97, -1.91, 35.91], [-3.93, 3.05, 35.91], [-13.41, -3.97, 36.62], [-13.73, -9.96, 36.62], [-9.22, -4.71, 36.56], [-17.93, -9.21, 36.56], [-8.67, 0.94, 36.54], [-4.23, 0.2, 36.54], [-6.45, 0.57, 34.79], [-13.0, -11.82, 34.64], [-8.85, -7.13, 34.65], [-15.41, -6.79, 34.58], [-11.74, -7.14, 34.58], [-5.99, -6.24, 34.52], [-15.87, -12.69, 34.52], [-6.28, 3.56, 34.54], [-6.62, -2.42, 34.54], [-16.1, -9.76, 34.39], [-11.05, -4.16, 34.39], [-3.8, -1.95, 34.26], [-10.92, -9.47, 32.94], [-3.87, 3.2, 32.78], [-9.03, -2.08, 32.78], [-13.81, -9.91, 32.53], [-13.34, -4.01, 32.53], [-8.94, -4.98, 32.52], [-18.21, -8.94, 32.51], [-4.5, 0.25, 32.52], [-8.39, 0.88, 32.52], [-1.65, 0.31, 32.3], [-5.94, -4.19, 32.3], [-13.57, -6.96, 32.21], [-3.83, -1.94, 30.61], [-15.91, -9.41, 30.49], [-11.06, -4.32, 30.69], [-6.13, 3.26, 30.58], [-6.81, -2.07, 30.65], [-16.08, -12.41, 30.64], [-11.05, -1.47, 30.63], [-15.91, -6.46, 30.62], [-11.29, -7.4, 30.59], [-13.75, -7.32, 28.89], [-5.91, -4.13, 28.83], [-1.71, 0.38, 28.79], [-8.37, 0.84, 28.79], [-4.54, 0.18, 28.6], [-18.19, -8.92, 28.68], [-8.87, -5.1, 28.78], [-13.32, -4.18, 28.75], [-13.6, -10.24, 28.89], [-9.03, -2.2, 28.72], [-3.86, 3.3, 28.77], [-10.87, -9.32, 28.48], [-3.9, -2.15, 26.85], [-10.97, -4.32, 27.06], [-15.71, -9.62, 27.17], [-6.87, -2.4, 26.63], [-6.14, 3.52, 26.71], [-16.38, -12.49, 26.63], [-11.03, -1.31, 26.69], [-11.76, -7.26, 26.62], [-15.66, -6.65, 26.53], [-8.89, -7.39, 26.53], [-13.52, -12.08, 26.37], [-6.81, 0.55, 26.28]], "largest_force_eV_per_A": 0.06}, "notes_on_the_results": {"warnings": ["The joined cell has rearranged, moving an atom of O in SiO₂ by 1.7 Å, and another search could end elsewhere.", "Alone, the slab of SiO₂ has rearranged, moving an atom of O by 2.7 Å. Its bare levels are that slab's, and the work is measured against it.", "The method joins the film to the table's slab again only where under 0.5 J/m² of work is left, so this joined cell is the search's own, and may not be the lowest. A lower one would have a higher work, and could have another line-up and dipole.", "The comparison with measurements had each search's own bare slabs and joined cell, so it doesn't test a work that is found this way."]}, "run_times": ["structure search with the learned potential PET-MAD and D3 (264 atoms): 839 s on 16 vCPUs (Intel Xeon).", "r²SCAN+rVV10 potentials and edges of a bulk crystal in our DFT code (6 atoms): 6 s on 16 vCPUs (AMD EPYC).", "HSE06 band edges of a bulk crystal in our DFT code (6 atoms): 8 s on 16 vCPUs (AMD EPYC).", "r²SCAN+rVV10 relaxation of a slab in our DFT code, 5 runs (66 to 264 atoms): 78 to 1,653 s each on 16 vCPUs (AMD EPYC).", "r²SCAN+rVV10 single point of a slab in our DFT code, 2 runs (264 atoms): 356 to 473 s each on 60 vCPUs (Intel Xeon).", "r²SCAN+rVV10 single point of a slab in our DFT code, 3 runs (66 to 198 atoms): 93 to 201 s each on 16 vCPUs (AMD EPYC, Intel Xeon).", "r²SCAN+rVV10 single point of the table's slab in our DFT code (198 atoms): 144 s on 16 vCPUs (Intel Xeon).", "HSE06 band edges of SiO₂, at listed points and over the zone, in our DFT code (6 atoms): 9 s on 16 vCPUs (AMD EPYC)."]}